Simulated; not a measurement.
{"material": "R32 Ni₃S₂(10-11) on Fd-3m MgAl₂O₄(100)", "family": "metals on semiconductors and insulators", "design": {"substrate": "MgAl2O4", "film": "Ni3S2", "fit": 1}, "method": "One abrupt interface between two stoichiometric slabs in vacuum, at 0 K, with the film strained to the substrate. Indices are on the axes of each space group's standard setting. Each crystal was relaxed beforehand in r²SCAN+rVV10 in VASP. The learned potential PET-MAD ranked its faces and endings, and with D3 chose the arrangement, and but for magnetic metals and some other magnets set the film's thinning and inner displacements and each slab's far face, which DFT holds as they are. r²SCAN+rVV10 in our DFT code (PAW, 480 eV, dipole correction) relaxed up to 6 Å on each side of the interface, and the same atoms of each slab alone, for up to three pairs of endings. The values are those of the pair with the highest work of separation less the cost of its two cuts, which is the potential's less what the bare slabs gain in DFT. That pair's bare substrate is then looked up in a table, made once beforehand, of the slabs that this library's calculations relaxed for the same cut of that face. The lowest in the same cell and on the same k-mesh is taken, unless one on another mesh, or in a smaller cell that tiles this one, is clearly lower. Any with more paired anions is passed over. The table's slab is run as it stands, in this cell and on this k-mesh, and here it's 0.81 J/m² lower than the search's own. So the work of separation, the substrate's bare levels and the dipole are that slab's. The bare film is the search's own, and may not be its lowest. The field that carries the joined cell's band edges to the interface is still fitted with the search's own slab. Band edges are those of the unstrained bulk crystals in HSE06, plus any spin–orbit shift, lined up by the atoms' potentials in each slab's middle, and followed to the interface along any field there.", "check_against_measurements": {"summary": "The barriers were compared with published measurements on 249 pairs, whatever face was measured and with a pair's two barriers related by its measured gap, and were 0.45 eV off for electrons and 0.53 for holes (root mean square), with the largest misses on wide gaps. Their differences between two substrates under one metal beat predicting none, though for electrons only narrowly without the gaps of over 5 eV, but those between two metals on one substrate didn't: they were 0.44 eV off against 0.38, though 70% of those measured at 0.2 eV or more had the right sign. The works were compared with those of 62 pairs, mostly from liquid drops on ceramics or glass and then raised by 28% (the median by which the solid metals' calculated surface energies exceed their liquids' measured surface tensions), and were 0.76 J/m² too high on average, most of all on nitrides, SiC and diamond, and their differences were worse than predicting none (1.04 against 0.54 J/m²). The dipole is unchecked. Where two metals' barriers were calculated to differ by 0.65 eV or more, the measured difference was typically a third of that, so a ranking of metals is the calculation's, and may not hold in real contacts. The 25 electron barriers that were calculated at 0.6 eV or less, with 1.5 eV or more for holes, were 0.5 eV too low on average. About a fifth of the library was added after this comparison: most of its magnets, ordered alloys and semimetals, every crystal of over 24 atoms, and those with Pr, Nd or a noble gas. Eleven electron barriers with those metals, seven of them Cr's, were then 0.77 eV off, or 0.43 without Cr on BN, which was 2.2 eV too low. Three more were stopped unfinished.", "properties": {"electron barrier": {"bar": "missed, with an error in a change of substrate of 0.63 eV, against a bar of 0.40 and 1.31 for predicting no change", "least_change_taken_as_resolved": "0.65 eV"}, "hole barrier": {"bar": "missed, with an error in a change of substrate of 0.80 eV, against a bar of 0.40 and 1.71 for predicting no change", "least_change_taken_as_resolved": "0.8 eV"}}, "failed": {"a barrier's change between two metals on one substrate": "an error of 0.44 eV, against a bar of 0.40 and 0.38 for predicting no change", "work of separation": "an error in a change of 1.04 J/m², against a bar of 0.45 and 0.54 for predicting no change"}}, "known_limit": "Against measurements of liquid metals on crystals with a gap, this method's works of separation did worse than predicting no change. They are those of ideal, clean faces, and can be many times the measured ones, above all on diamond, SiC and nitrides. Our DFT code often warns that a k-mesh, which is shifted off Γ, lacks the crystal's symmetry. For 107 bulk crystals with that warning, the HSE06 gaps were within 0.1 eV of VASP's. Its effect on the slabs is untested.", "warnings": ["Nothing tests how far the two crystals would react in time, or whether this interface could be grown. Other faces, endings or oxygen contents can give very different values."], "caution": "Some of these results are doubtful; see the notes after them.", "substrate": {"formula": "MgAl2O4", "space_group": "Fd-3m", "lattice_lengths_A": [8.062, 8.062, 8.062], "face": "(100)", "cells_in_the_ending": 1, "outer_planes_before_relaxing": "AlO₂, Mg at 1.1 Å, Al₂O₄ at 2.1 Å (the cut goes through a plane of Al₂O₄, and leaves it partly filled, with AlO₂)", "on_the_relaxed_bare_face": "each element's outermost atom lies at a depth of 0.0 Å for O, 1.0 Å for Al and 1.2 Å for Mg", "hse06_gap_eV": 7.27, "r2scan_rvv10_gap_without_spin_orbit_coupling_eV": 6.22, "spin_orbit_coupling_included": false, "bare_ionisation_energy_eV": 8.99, "bare_electron_affinity_eV": 1.72}, "film": {"formula": "Ni3S2", "space_group": "R32", "lattice_lengths_A": [5.659, 5.659, 7.032], "face": "(10-11)", "cells_in_the_ending": 1, "outer_planes_before_relaxing": "NiS, Ni at 1.0 Å, NiS at 2.0 Å", "on_the_relaxed_bare_face": "each element's outermost atom lies at a depth of 0.0 Å for S and 0.1 Å for Ni", "note": "The lattice lengths are the unstrained crystal's, and the bare levels the strained film's.", "bare_work_function_eV": 4.69}, "fit": "2 cells of Ni₃S₂(10-11) on 1 of MgAl₂O₄(100), with [10-1-2] along [011], in 32.5 Å² and 93 atoms; the film is strained by +0.7% and −0.2% in the plane and −0.1% along its normal", "values": {"electron_barrier_eV": null, "hole_barrier_eV": null, "work_of_separation_J_per_m2": null, "shortest_distance_across_A": null, "interface_dipole_eV": null}, "standard_errors": {}, "definitions": {"electron_barrier_eV": "The substrate's conduction edge less the Fermi level.", "hole_barrier_eV": "The Fermi level less the substrate's valence edge.", "work_of_separation_J_per_m2": "The energy to part the interface into two relaxed slabs, with the film still strained.", "shortest_distance_across_A": "The shortest distance between an atom of the substrate and one of the film.", "interface_dipole_eV": "How far joining raises the film's levels against the substrate's, from where a common vacuum level puts them."}, "search": ["MgAl₂O₄ ends, before relaxing and in one cell of its face, in AlO₂, Mg at 1.1 Å, Al₂O₄ at 2.1 Å (the cut goes through a plane of Al₂O₄, and leaves it partly filled, with AlO₂)", "Ni₃S₂ ends, before relaxing and in one cell of its face, in NiS, Ni at 1.0 Å, NiS at 2.0 Å", "Ni₃S₂ is chiral, and the search may have laid it in either hand"], "other_endings": [], "bonding": null, "structure": {"cell_A": [[5.7, 0.0, 0.0], [0.0, 5.7, 0.0], [0.0, 0.0, 43.2]], "symbols": "O Al O Mg O O Al Al O O Mg O O Al Al O O Mg O O Al Al O O Mg O O Al Al O O Mg O O Al Al O O Mg O O Al Al O O Mg O O Al Al O O Mg O O Al Al O O Mg O Al O Ni S Ni S Ni Ni S Ni S Ni Ni S Ni S Ni Ni S Ni S Ni Ni S Ni S Ni Ni S Ni S Ni", "substrate_atoms": 63, "positions_from_the_learned_potential_A": [[1.28, 3.2, 6.52], [5.66, 3.94, 7.15], [4.09, 4.57, 7.07], [2.75, 3.1, 7.69], [5.61, 1.12, 8.76], [0.09, 4.37, 8.89], [4.18, 5.61, 8.8], [1.35, 0.05, 9.13], [2.71, 4.44, 9.14], [2.79, 1.27, 8.87], [0.01, 2.7, 9.93], [1.56, 0.08, 10.93], [4.09, 0.01, 10.81], [2.87, 1.45, 10.95], [2.83, 4.28, 10.97], [4.12, 2.85, 11.05], [1.57, 2.84, 11.08], [5.64, 5.7, 11.98], [2.85, 4.12, 12.87], [2.85, 1.58, 12.87], [1.43, 2.85, 12.98], [4.28, 2.85, 12.98], [0.0, 1.58, 13.08], [5.7, 4.12, 13.08], [2.85, -0.0, 13.98], [4.43, 2.85, 14.88], [1.27, 2.85, 14.88], [-0.0, 4.28, 14.99], [-0.0, 1.43, 14.99], [1.27, -0.0, 15.1], [4.43, -0.0, 15.1], [2.85, 2.85, 16.0], [5.7, 1.27, 16.9], [5.7, 4.43, 16.9], [4.28, -0.0, 17.01], [1.43, -0.0, 17.01], [2.85, 4.43, 17.12], [2.85, 1.27, 17.12], [5.7, 2.85, 18.02], [1.58, -0.0, 18.91], [4.12, -0.0, 18.91], [2.85, 1.43, 19.02], [2.85, 4.28, 19.02], [4.12, 2.85, 19.13], [1.58, 2.85, 19.13], [5.7, 5.64, 20.02], [2.85, 4.13, 20.95], [2.86, 1.57, 20.93], [1.44, 2.85, 21.03], [4.26, 2.87, 21.02], [5.68, 1.58, 21.05], [0.01, 4.08, 21.18], [2.9, 0.01, 22.1], [4.43, 2.77, 23.03], [1.28, 2.74, 22.92], [5.69, 4.2, 23.15], [5.65, 1.34, 22.84], [1.27, 0.07, 23.2], [4.54, 5.64, 23.09], [2.81, 2.68, 24.18], [0.51, 4.17, 24.94], [1.45, 5.66, 25.02], [2.79, 1.03, 25.14], [4.97, 0.28, 36.56], [0.1, 3.98, 36.68], [4.33, 2.58, 35.7], [2.88, 4.0, 34.68], [0.7, 3.29, 34.61], [5.08, 0.44, 32.68], [0.08, 4.02, 32.63], [4.37, 2.6, 31.66], [2.95, 4.01, 30.67], [0.81, 3.29, 30.64], [5.14, 0.45, 28.67], [0.17, 4.02, 28.65], [4.44, 2.64, 27.66], [3.06, 4.02, 26.63], [3.76, 0.48, 26.68], [2.12, 3.13, 36.56], [2.95, 1.13, 36.68], [1.48, 5.43, 35.7], [0.03, 1.15, 34.68], [3.55, 0.44, 34.61], [2.23, 3.29, 32.68], [2.93, 1.17, 32.63], [1.52, 5.45, 31.66], [0.1, 1.16, 30.67], [3.66, 0.43, 30.64], [2.29, 3.29, 28.67], [3.03, 1.19, 28.66], [1.6, 5.47, 27.66], [0.15, 1.2, 26.64], [0.89, 3.32, 26.64]], "relaxed_positions_A": [[1.28, 3.2, 6.52], [5.66, 3.94, 7.15], [4.09, 4.57, 7.07], [2.75, 3.1, 7.69], [5.61, 1.12, 8.76], [0.09, 4.37, 8.89], [4.18, 5.61, 8.8], [1.35, 0.05, 9.13], [2.71, 4.44, 9.14], [2.79, 1.27, 8.87], [0.01, 2.7, 9.93], [1.56, 0.08, 10.93], [4.09, 0.01, 10.81], [2.87, 1.45, 10.95], [2.83, 4.28, 10.97], [4.12, 2.85, 11.05], [1.57, 2.84, 11.08], [5.64, 5.7, 11.98], [2.85, 4.12, 12.87], [2.85, 1.58, 12.87], [1.43, 2.85, 12.98], [4.28, 2.85, 12.98], [0.0, 1.58, 13.08], [5.7, 4.12, 13.08], [2.85, 0.0, 13.98], [4.43, 2.85, 14.88], [1.27, 2.85, 14.88], [0.0, 4.28, 14.99], [0.0, 1.43, 14.99], [1.27, 0.0, 15.1], [4.43, 0.0, 15.1], [2.85, 2.85, 16.0], [5.7, 1.27, 16.9], [5.7, 4.43, 16.9], [4.28, 0.0, 17.01], [1.43, 0.0, 17.01], [2.85, 4.43, 17.12], [2.85, 1.27, 17.12], [5.7, 2.85, 18.02], [1.58, 0.0, 18.91], [4.12, 0.0, 18.91], [2.85, 1.43, 19.02], [2.85, 4.28, 19.02], [4.12, 2.85, 19.13], [1.58, 2.85, 19.13], [5.7, 5.64, 20.03], [2.85, 4.13, 20.95], [2.86, 1.57, 20.93], [1.44, 2.84, 21.04], [4.26, 2.86, 21.03], [5.68, 1.57, 21.06], [0.01, 4.08, 21.18], [2.91, 0.01, 22.11], [4.42, 2.77, 23.03], [1.28, 2.74, 22.93], [5.7, 4.2, 23.16], [5.65, 1.33, 22.85], [1.27, 0.06, 23.2], [4.54, 5.64, 23.1], [2.81, 2.68, 24.2], [0.54, 4.17, 24.95], [1.44, 5.67, 25.02], [2.79, 1.03, 25.15], [5.0, 0.27, 36.59], [0.13, 3.96, 36.71], [4.36, 2.56, 35.73], [2.91, 3.98, 34.71], [0.73, 3.28, 34.64], [5.11, 0.42, 32.71], [0.11, 4.0, 32.66], [4.4, 2.59, 31.69], [2.98, 4.0, 30.71], [0.83, 3.28, 30.66], [5.15, 0.45, 28.7], [0.17, 4.02, 28.69], [4.43, 2.64, 27.7], [3.06, 4.02, 26.67], [3.74, 0.49, 26.7], [2.15, 3.12, 36.59], [2.98, 1.11, 36.71], [1.51, 5.42, 35.73], [0.06, 1.13, 34.71], [3.58, 0.43, 34.64], [2.26, 3.27, 32.71], [2.96, 1.15, 32.66], [1.55, 5.44, 31.69], [0.13, 1.15, 30.7], [3.68, 0.43, 30.66], [2.3, 3.28, 28.71], [3.02, 1.17, 28.71], [1.61, 5.47, 27.7], [0.15, 1.22, 26.66], [0.86, 3.34, 26.69]], "largest_force_eV_per_A": 0.048}, "notes_on_the_results": {"warnings": ["MgAl₂O₄'s bare levels, and so the dipole, are those of its partly filled plane, and may be far from a real surface's. So may the line-up, where the crystals hardly bond.", "Alone, the slab of MgAl₂O₄ has rearranged, moving an atom of O by 2.8 Å. Its bare levels are that slab's, and the work is measured against it.", "The method joins the film to the table's slab again only where under 0.5 J/m² of work is left, so this joined cell is the search's own, and may not be the lowest. A lower one would have a higher work, and could have another line-up and dipole.", "The comparison with measurements had each search's own bare slabs and joined cell, so it doesn't test a work that is found this way."], "why_null": "Values of electron_barrier_eV, hole_barrier_eV, work_of_separation_J_per_m2, shortest_distance_across_A, interface_dipole_eV and bonding that aren't known to be sound are left out."}, "run_times": ["structure search with the learned potential PET-MAD and D3 (93 atoms): 404 s on 16 vCPUs (AMD EPYC).", "r²SCAN+rVV10 potentials and edges of a bulk crystal in our DFT code (14 atoms): 4 s on 16 vCPUs (AMD EPYC).", "HSE06 band edges of a bulk crystal in our DFT code (14 atoms): 11 s on 16 vCPUs (Intel Xeon).", "r²SCAN+rVV10 relaxation of a slab in our DFT code, 3 runs (30 to 93 atoms): 38 to 235 s each on 16 vCPUs (AMD EPYC, Intel Xeon).", "r²SCAN+rVV10 single point of a slab in our DFT code, 3 runs (30 to 93 atoms): 36 to 213 s each on 16 vCPUs (AMD EPYC, Intel Xeon).", "r²SCAN+rVV10 single point of the table's slab in our DFT code (63 atoms): 81 s on 16 vCPUs (Intel Xeon).", "HSE06 band edges of MgAl₂O₄, at listed points and over the zone, in our DFT code (14 atoms): 17 s on 16 vCPUs (AMD EPYC)."]}